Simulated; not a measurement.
{"series": "Reactions with H2O in the gas: protolysis, by its H–OH, at a precursor's Cl", "what_changes": "the precursor, which may be a fragment of one or the product of its earlier exchanges, and may never have been made", "about": "These values are gathered from the members' own records, and the series may have further members that aren't given here. A pair of members is compared in the methods that have both. The methods disagree on it if two put it in opposite orders, each by more than any stated margin, and it's otherwise too close to tell if one is within that margin. Signs are counted likewise. A percentage is null where the mean size is within the margin. Agreement between methods doesn't show that they're right.", "quantities": [{"quantity": "the reaction's enthalpy at 298 K, in kJ/mol", "methods_and_checks": ["Single points in def2-TZVPD in PySCF, on ωB97X-D3(BJ) structures (or in a few cases ωB97X-V's) that the learned potential OrbMol-v2 proposed, with harmonic thermal terms. Each is one reaction of free molecules in the gas, which was listed by rule, and the pair may react faster in another way. Against measurements on small molecules, ωB97M-V missed three of our five marks. Its reaction enthalpies are off by 7 kJ/mol on average (8%) in 27 cases with no transition metal, which passed, and by 20 (24%) in 14 with one, which missed. Its 16 rates of abstraction are off threefold on average, which passed. Its 12 other rates are off twentyfold, and their changes between like cases by 106%, which missed. The worst are its only two of transition metals: Ti(NMe2)4 with NH3 is ten million times too slow, for no known reason, and Fe(CO)4 with H2, which changes spin, 20,000 times too fast. Its 20 activation energies are off by 7 kJ/mol (42%), which missed. In that order CCSD(T), which lacks that Ti case, is off by 6%, 16%, elevenfold, eightfold and 21%. Four more cases have no calculated rate. Nearly all the rates are of silanes and germanes, and none is of Mo, W, Ru, Rh or Ir, nor of an exchange between centres, a silylation, an addition to an oxo or a transfer of O."], "members": [{"member": "Al(OH)2Cl + H2O → Al(OH)3 + HCl", "ωB97M-V": 20.2, "PW6B95-D3(BJ)": 21.7, "PBE0-D3(BJ)": 25.1, "r²SCAN-D4": 21.5}, {"member": "Al(OH)Cl2 + H2O → Al(OH)2Cl + HCl", "ωB97M-V": 17.0, "PW6B95-D3(BJ)": 18.7, "PBE0-D3(BJ)": 22.0, "r²SCAN-D4": 17.7}, {"member": "BCl(OH)2 + H2O → B(OH)3 + HCl", "ωB97M-V": -42.7, "PW6B95-D3(BJ)": -42.9, "PBE0-D3(BJ)": -39.0, "r²SCAN-D4": -40.5}, {"member": "BCl2OH + H2O → BCl(OH)2 + HCl", "ωB97M-V": -51.4, "PW6B95-D3(BJ)": -50.8, "PBE0-D3(BJ)": -47.8, "r²SCAN-D4": -50.7}, {"member": "GeCl(OH)3 + H2O → Ge(OH)4 + HCl", "ωB97M-V": 24.1, "PW6B95-D3(BJ)": 26.4, "PBE0-D3(BJ)": 28.9, "r²SCAN-D4": 25.0}, {"member": "GeCl2(OH)2 + H2O → GeCl(OH)3 + HCl", "note": "Its own record has doubts.", "ωB97M-V": 24.0, "PW6B95-D3(BJ)": 27.1, "PBE0-D3(BJ)": 29.7, "r²SCAN-D4": 25.4}, {"member": "GeCl3OH + H2O → GeCl2(OH)2 + HCl", "ωB97M-V": 23.0, "PW6B95-D3(BJ)": 25.4, "PBE0-D3(BJ)": 27.1, "r²SCAN-D4": 21.5}, {"member": "Hf(OH)2Cl2 + H2O → Hf(OH)3Cl + HCl", "ωB97M-V": 27.8, "PW6B95-D3(BJ)": 31.3, "PBE0-D3(BJ)": 34.7, "r²SCAN-D4": 31.8}, {"member": "Hf(OH)3Cl + H2O → Hf(OH)4 + HCl", "ωB97M-V": 37.9, "PW6B95-D3(BJ)": 40.8, "PBE0-D3(BJ)": 44.3, "r²SCAN-D4": 41.7}, {"member": "Hf(OH)Cl3 + H2O → Hf(OH)2Cl2 + HCl", "ωB97M-V": 17.5, "PW6B95-D3(BJ)": 21.8, "PBE0-D3(BJ)": 24.8, "r²SCAN-D4": 21.6}, {"member": "In(OH)2Cl + H2O → In(OH)3 + HCl", "ωB97M-V": 83.6, "PW6B95-D3(BJ)": 86.5, "PBE0-D3(BJ)": 88.4, "r²SCAN-D4": 84.2}, {"member": "In(OH)Cl2 + H2O → In(OH)2Cl + HCl", "ωB97M-V": 79.6, "PW6B95-D3(BJ)": 81.9, "PBE0-D3(BJ)": 83.0, "r²SCAN-D4": 77.6}, {"member": "Mo(OH)2Cl2 + H2O → Mo(OH)3Cl + HCl (Mo(OH)2Cl2 as a triplet) (Mo(OH)3Cl as a triplet)", "note": "Its own record has doubts.", "ωB97M-V": 24.2, "PW6B95-D3(BJ)": 30.2, "PBE0-D3(BJ)": 30.8, "r²SCAN-D4": 28.0}, {"member": "Mo(OH)2Cl3 + H2O → Mo(OH)3Cl2 + HCl", "ωB97M-V": 3.3, "PW6B95-D3(BJ)": 10.9, "PBE0-D3(BJ)": 10.8, "r²SCAN-D4": 6.2}, {"member": "Mo(OH)3Cl + H2O → Mo(OH)4 + HCl (Mo(OH)3Cl as a triplet) (Mo(OH)4 as a triplet)", "ωB97M-V": 70.2, "PW6B95-D3(BJ)": 73.7, "PBE0-D3(BJ)": 75.9, "r²SCAN-D4": 72.0}, {"member": "Mo(OH)3Cl2 + H2O → Mo(OH)4Cl + HCl", "ωB97M-V": 8.6, "PW6B95-D3(BJ)": 16.1, "PBE0-D3(BJ)": 16.5, "r²SCAN-D4": 13.1}, {"member": "Mo(OH)Cl4 + H2O → Mo(OH)2Cl3 + HCl", "ωB97M-V": -10.6, "PW6B95-D3(BJ)": 0.9, "PBE0-D3(BJ)": 0.8, "r²SCAN-D4": -3.2}, {"member": "MoO(OH)2Cl2 + H2O → MoO(OH)3Cl + HCl", "ωB97M-V": 13.8, "PW6B95-D3(BJ)": 21.3, "PBE0-D3(BJ)": 22.2, "r²SCAN-D4": 18.8}, {"member": "MoO(OH)3Cl + H2O → MoO(OH)4 + HCl", "ωB97M-V": 32.5, "PW6B95-D3(BJ)": 36.3, "PBE0-D3(BJ)": 37.6, "r²SCAN-D4": 30.9}, {"member": "MoO(OH)Cl3 + H2O → MoO(OH)2Cl2 + HCl", "ωB97M-V": -8.7, "PW6B95-D3(BJ)": -1.3, "PBE0-D3(BJ)": -0.9, "r²SCAN-D4": -6.9}, {"member": "MoO2(OH)Cl + H2O → MoO2(OH)2 + HCl", "ωB97M-V": 21.9, "PW6B95-D3(BJ)": 26.8, "PBE0-D3(BJ)": 27.6, "r²SCAN-D4": 24.1}, {"member": "Nb(OH)2Cl3 + H2O → Nb(OH)3Cl2 + HCl", "ωB97M-V": -1.1, "PW6B95-D3(BJ)": 7.3, "PBE0-D3(BJ)": 7.8, "r²SCAN-D4": 4.2}, {"member": "Nb(OH)3Cl2 + H2O → Nb(OH)4Cl + HCl", "ωB97M-V": 7.9, "PW6B95-D3(BJ)": 14.8, "PBE0-D3(BJ)": 16.0, "r²SCAN-D4": 12.9}, {"member": "Nb(OH)Cl4 + H2O → Nb(OH)2Cl3 + HCl", "ωB97M-V": -9.1, "PW6B95-D3(BJ)": -1.5, "PBE0-D3(BJ)": 0.2, "r²SCAN-D4": -4.9}, {"member": "Ni(OH)Cl + H2O → Ni(OH)2 + HCl (Ni(OH)Cl as a triplet) (Ni(OH)2 as a triplet)", "note": "Its own record has doubts.", "ωB97M-V": 73.6, "PW6B95-D3(BJ)": 74.7, "PBE0-D3(BJ)": 75.9, "r²SCAN-D4": 74.1}, {"member": "Pt(OH)Cl(CO)2 + H2O → Pt(OH)2(CO)2 + HCl", "ωB97M-V": 89.0, "PW6B95-D3(BJ)": 88.1, "PBE0-D3(BJ)": 88.2, "r²SCAN-D4": 76.3}, {"member": "Rh(OH)2Cl + H2O → Rh(OH)3 + HCl", "ωB97M-V": 70.8, "PW6B95-D3(BJ)": 65.3, "PBE0-D3(BJ)": 60.6, "r²SCAN-D4": 44.0}, {"member": "Rh(OH)Cl2 + H2O → Rh(OH)2Cl + HCl", "note": "Its own record has doubts.", "ωB97M-V": 39.6, "PW6B95-D3(BJ)": 47.2, "PBE0-D3(BJ)": 47.6, "r²SCAN-D4": 43.5}, {"member": "Ru(OH)2Cl2 + H2O → Ru(OH)3Cl + HCl", "note": "Its own record has doubts.", "ωB97M-V": 13.1, "PW6B95-D3(BJ)": 19.5, "PBE0-D3(BJ)": 19.6, "r²SCAN-D4": 15.6}, {"member": "Ru(OH)Cl(CO)3 + H2O → Ru(OH)2(CO)3 + HCl", "ωB97M-V": 90.2, "PW6B95-D3(BJ)": 88.8, "PBE0-D3(BJ)": 89.2, "r²SCAN-D4": 75.5}, {"member": "Ru(OH)Cl3 + H2O → Ru(OH)2Cl2 + HCl", "ωB97M-V": 10.3, "PW6B95-D3(BJ)": 18.5, "PBE0-D3(BJ)": 18.1, "r²SCAN-D4": 14.2}, {"member": "Sc(OH)2Cl + H2O → Sc(OH)3 + HCl", "note": "Its own record has doubts.", "ωB97M-V": 47.3, "PW6B95-D3(BJ)": 49.5, "PBE0-D3(BJ)": 53.0, "r²SCAN-D4": 50.9}, {"member": "Sc(OH)Cl2 + H2O → Sc(OH)2Cl + HCl", "note": "Its own record has doubts.", "ωB97M-V": 33.6, "PW6B95-D3(BJ)": 36.7, "PBE0-D3(BJ)": 39.7, "r²SCAN-D4": 37.7}, {"member": "SiCl(OH)3 + H2O → Si(OH)4 + HCl", "note": "Its own record has doubts.", "ωB97M-V": -15.8, "PW6B95-D3(BJ)": -14.4, "PBE0-D3(BJ)": -10.2, "r²SCAN-D4": -14.5}, {"member": "SiCl2(OH)2 + H2O → SiCl(OH)3 + HCl", "note": "Its own record has doubts.", "ωB97M-V": -20.3, "PW6B95-D3(BJ)": -18.8, "PBE0-D3(BJ)": -14.8, "r²SCAN-D4": -19.6}, {"member": "SiCl3OH + H2O → SiCl2(OH)2 + HCl", "note": "Its own record has doubts.", "ωB97M-V": -21.9, "PW6B95-D3(BJ)": -20.2, "PBE0-D3(BJ)": -16.8, "r²SCAN-D4": -22.8}, {"member": "SiCl4 + H2O → SiCl3OH + HCl", "ωB97M-V": -21.8, "PW6B95-D3(BJ)": -19.4, "PBE0-D3(BJ)": -15.9, "r²SCAN-D4": -22.3}, {"member": "SiH2ClOH + H2O → SiH2(OH)2 + HCl", "ωB97M-V": -6.9, "PW6B95-D3(BJ)": -5.2, "PBE0-D3(BJ)": -1.0, "r²SCAN-D4": -5.7}, {"member": "SiHCl(OH)2 + H2O → SiH(OH)3 + HCl", "ωB97M-V": -10.4, "PW6B95-D3(BJ)": -8.9, "PBE0-D3(BJ)": -4.7, "r²SCAN-D4": -9.5}, {"member": "SiHCl2OH + H2O → SiHCl(OH)2 + HCl", "note": "Its own record has doubts.", "ωB97M-V": -15.6, "PW6B95-D3(BJ)": -13.7, "PBE0-D3(BJ)": -9.9, "r²SCAN-D4": -15.2}, {"member": "Sn(OH)2Cl2 + H2O → Sn(OH)3Cl + HCl", "ωB97M-V": 55.2, "PW6B95-D3(BJ)": 58.5, "PBE0-D3(BJ)": 60.3, "r²SCAN-D4": 55.6}, {"member": "Sn(OH)3Cl + H2O → Sn(OH)4 + HCl", "ωB97M-V": 56.0, "PW6B95-D3(BJ)": 59.0, "PBE0-D3(BJ)": 60.9, "r²SCAN-D4": 56.7}, {"member": "Sn(OH)Cl + H2O → Sn(OH)2 + HCl", "ωB97M-V": 63.6, "PW6B95-D3(BJ)": 68.4, "PBE0-D3(BJ)": 69.8, "r²SCAN-D4": 63.3}, {"member": "Sn(OH)Cl3 + H2O → Sn(OH)2Cl2 + HCl", "ωB97M-V": 53.5, "PW6B95-D3(BJ)": 56.4, "PBE0-D3(BJ)": 57.7, "r²SCAN-D4": 52.0}, {"member": "Ta(CH3)3(OH)Cl + H2O → Ta(CH3)3(OH)2 + HCl", "ωB97M-V": 17.6, "PW6B95-D3(BJ)": 20.5, "PBE0-D3(BJ)": 23.3, "r²SCAN-D4": 17.0}, {"member": "Ta(OH)2Cl3 + H2O → Ta(OH)3Cl2 + HCl", "ωB97M-V": -4.0, "PW6B95-D3(BJ)": 3.0, "PBE0-D3(BJ)": 4.3, "r²SCAN-D4": -0.1}, {"member": "Ta(OH)3Cl2 + H2O → Ta(OH)4Cl + HCl", "ωB97M-V": 2.6, "PW6B95-D3(BJ)": 8.6, "PBE0-D3(BJ)": 10.4, "r²SCAN-D4": 6.7}, {"member": "Ta(OH)Cl4 + H2O → Ta(OH)2Cl3 + HCl", "ωB97M-V": -6.5, "PW6B95-D3(BJ)": 0.6, "PBE0-D3(BJ)": 3.1, "r²SCAN-D4": -0.9}, {"member": "Ti(OH)2Cl2 + H2O → Ti(OH)3Cl + HCl", "ωB97M-V": 17.0, "PW6B95-D3(BJ)": 22.2, "PBE0-D3(BJ)": 23.7, "r²SCAN-D4": 22.2}, {"member": "Ti(OH)3Cl + H2O → Ti(OH)4 + HCl", "ωB97M-V": 29.6, "PW6B95-D3(BJ)": 33.9, "PBE0-D3(BJ)": 35.2, "r²SCAN-D4": 33.3}, {"member": "Ti(OH)Cl3 + H2O → Ti(OH)2Cl2 + HCl", "ωB97M-V": 9.0, "PW6B95-D3(BJ)": 16.1, "PBE0-D3(BJ)": 16.3, "r²SCAN-D4": 14.4}, {"member": "TiCp(OH)2Cl + H2O → TiCp(OH)3 + HCl (Cp is cyclopentadienyl, C5H5)", "ωB97M-V": 40.3, "PW6B95-D3(BJ)": 44.5, "PBE0-D3(BJ)": 46.1, "r²SCAN-D4": 40.8}, {"member": "TiCp(OH)Cl2 + H2O → TiCp(OH)2Cl + HCl (Cp is cyclopentadienyl, C5H5)", "ωB97M-V": 29.1, "PW6B95-D3(BJ)": 34.6, "PBE0-D3(BJ)": 35.8, "r²SCAN-D4": 30.7}, {"member": "W(OH)2Cl3 + H2O → W(OH)3Cl2 + HCl", "note": "Its own record has doubts.", "ωB97M-V": 3.9, "PW6B95-D3(BJ)": 10.1, "PBE0-D3(BJ)": 10.7, "r²SCAN-D4": 5.8}, {"member": "W(OH)2Cl4 + H2O → W(OH)3Cl3 + HCl", "ωB97M-V": -15.5, "PW6B95-D3(BJ)": -4.7, "PBE0-D3(BJ)": -3.8, "r²SCAN-D4": -8.2}, {"member": "W(OH)3Cl2 + H2O → W(OH)4Cl + HCl", "note": "Its own record has doubts.", "ωB97M-V": 9.9, "PW6B95-D3(BJ)": 16.3, "PBE0-D3(BJ)": 17.2, "r²SCAN-D4": 13.8}, {"member": "W(OH)3Cl3 + H2O → W(OH)4Cl2 + HCl", "note": "Its own record has doubts.", "ωB97M-V": -9.9, "PW6B95-D3(BJ)": -0.6, "PBE0-D3(BJ)": 0.1, "r²SCAN-D4": -4.1}, {"member": "W(OH)Cl4 + H2O → W(OH)2Cl3 + HCl", "note": "Its own record has doubts.", "ωB97M-V": -12.5, "PW6B95-D3(BJ)": -3.3, "PBE0-D3(BJ)": -2.6, "r²SCAN-D4": -7.3}, {"member": "W(OH)Cl5 + H2O → W(OH)2Cl4 + HCl", "ωB97M-V": -30.7, "PW6B95-D3(BJ)": -19.3, "PBE0-D3(BJ)": -19.2, "r²SCAN-D4": -25.0}, {"member": "WO(OH)2Cl2 + H2O → WO(OH)3Cl + HCl", "ωB97M-V": 7.7, "PW6B95-D3(BJ)": 14.7, "PBE0-D3(BJ)": 16.0, "r²SCAN-D4": 12.5}, {"member": "WO(OH)3Cl + H2O → WO(OH)4 + HCl", "ωB97M-V": 22.3, "PW6B95-D3(BJ)": 26.5, "PBE0-D3(BJ)": 28.1, "r²SCAN-D4": 22.9}, {"member": "WO(OH)Cl3 + H2O → WO(OH)2Cl2 + HCl", "ωB97M-V": -9.2, "PW6B95-D3(BJ)": -2.9, "PBE0-D3(BJ)": -1.6, "r²SCAN-D4": -7.5}, {"member": "WO2(OH)Cl + H2O → WO2(OH)2 + HCl", "ωB97M-V": 15.2, "PW6B95-D3(BJ)": 19.9, "PBE0-D3(BJ)": 21.2, "r²SCAN-D4": 18.2}, {"member": "Zr(OH)2Cl2 + H2O → Zr(OH)3Cl + HCl", "ωB97M-V": 27.2, "PW6B95-D3(BJ)": 31.6, "PBE0-D3(BJ)": 34.8, "r²SCAN-D4": 32.5}, {"member": "Zr(OH)3Cl + H2O → Zr(OH)4 + HCl", "ωB97M-V": 38.0, "PW6B95-D3(BJ)": 41.5, "PBE0-D3(BJ)": 45.1, "r²SCAN-D4": 43.0}], "agreement": {"margin": 4.0, "all methods": {"on_each_member's_sign": {"agree": 51, "disagree": 0, "too_close_to_tell": 14}, "on_each_pair's_order": {"agree": 1851, "disagree": 8, "too_close_to_tell": 221}}, "PW6B95-D3(BJ) against ωB97M-V": {"on_each_member's_sign": {"agree": 53, "disagree": 0, "too_close_to_tell": 12}, "on_each_pair's_order": {"agree": 1890, "disagree": 1, "too_close_to_tell": 189}, "mean_difference": 4.45, "mean_absolute_difference_as_percent_of_the_mean_size": 16.7, "mean_absolute_difference_in_changes_between_members_as_percent_of_their_mean_size": 9.9}, "PBE0-D3(BJ) against ωB97M-V": {"on_each_member's_sign": {"agree": 51, "disagree": 0, "too_close_to_tell": 14}, "on_each_pair's_order": {"agree": 1898, "disagree": 1, "too_close_to_tell": 181}, "mean_difference": 6.16, "mean_absolute_difference_as_percent_of_the_mean_size": 23.2, "mean_absolute_difference_in_changes_between_members_as_percent_of_their_mean_size": 8.2}, "r²SCAN-D4 against ωB97M-V": {"on_each_member's_sign": {"agree": 58, "disagree": 0, "too_close_to_tell": 7}, "on_each_pair's_order": {"agree": 1870, "disagree": 7, "too_close_to_tell": 203}, "mean_difference": 1.61, "mean_absolute_difference_as_percent_of_the_mean_size": 12.6, "mean_absolute_difference_in_changes_between_members_as_percent_of_their_mean_size": 12.0}}}, {"quantity": "the enthalpy of the fastest path's highest saddle over the free reactants at 298 K, in kJ/mol", "methods_and_checks": ["Single points in def2-TZVPD in PySCF, on ωB97X-D3(BJ) structures (or in a few cases ωB97X-V's) that the learned potential OrbMol-v2 proposed, with harmonic thermal terms. Each is one reaction of free molecules in the gas, which was listed by rule, and the pair may react faster in another way. Against measurements on small molecules, ωB97M-V missed three of our five marks. Its reaction enthalpies are off by 7 kJ/mol on average (8%) in 27 cases with no transition metal, which passed, and by 20 (24%) in 14 with one, which missed. Its 16 rates of abstraction are off threefold on average, which passed. Its 12 other rates are off twentyfold, and their changes between like cases by 106%, which missed. The worst are its only two of transition metals: Ti(NMe2)4 with NH3 is ten million times too slow, for no known reason, and Fe(CO)4 with H2, which changes spin, 20,000 times too fast. Its 20 activation energies are off by 7 kJ/mol (42%), which missed. In that order CCSD(T), which lacks that Ti case, is off by 6%, 16%, elevenfold, eightfold and 21%. Four more cases have no calculated rate. Nearly all the rates are of silanes and germanes, and none is of Mo, W, Ru, Rh or Ir, nor of an exchange between centres, a silylation, an addition to an oxo or a transfer of O."], "members": [{"member": "BCl(OH)2 + H2O → B(OH)3 + HCl", "ωB97M-V": 45.1, "PW6B95-D3(BJ)": 47.7, "PBE0-D3(BJ)": 40.6, "r²SCAN-D4": 35.3}, {"member": "BCl2OH + H2O → BCl(OH)2 + HCl", "ωB97M-V": 41.4, "PW6B95-D3(BJ)": 43.8, "PBE0-D3(BJ)": 34.3, "r²SCAN-D4": 28.6}, {"member": "GeCl(OH)3 + H2O → Ge(OH)4 + HCl", "ωB97M-V": 39.4, "PW6B95-D3(BJ)": 41.4, "PBE0-D3(BJ)": 37.0, "r²SCAN-D4": 30.0}, {"member": "GeCl2(OH)2 + H2O → GeCl(OH)3 + HCl", "note": "Its own record has doubts.", "ωB97M-V": 44.8, "PW6B95-D3(BJ)": 48.2, "PBE0-D3(BJ)": 43.3, "r²SCAN-D4": 36.4}, {"member": "GeCl3OH + H2O → GeCl2(OH)2 + HCl", "ωB97M-V": 64.8, "PW6B95-D3(BJ)": 67.8, "PBE0-D3(BJ)": 60.9, "r²SCAN-D4": 53.2}, {"member": "Hf(OH)2Cl2 + H2O → Hf(OH)3Cl + HCl", "ωB97M-V": 17.6, "PW6B95-D3(BJ)": 22.3, "PBE0-D3(BJ)": 17.9, "r²SCAN-D4": 10.0}, {"member": "Hf(OH)3Cl + H2O → Hf(OH)4 + HCl", "ωB97M-V": 19.5, "PW6B95-D3(BJ)": 23.1, "PBE0-D3(BJ)": 17.2, "r²SCAN-D4": 8.4}, {"member": "Hf(OH)Cl3 + H2O → Hf(OH)2Cl2 + HCl", "ωB97M-V": 14.3, "PW6B95-D3(BJ)": 19.7, "PBE0-D3(BJ)": 14.6, "r²SCAN-D4": 7.0}, {"member": "Mo(OH)2Cl2 + H2O → Mo(OH)3Cl + HCl (Mo(OH)2Cl2 as a triplet) (Mo(OH)3Cl as a triplet)", "note": "Its own record has doubts.", "ωB97M-V": -12.2, "PW6B95-D3(BJ)": -4.2, "PBE0-D3(BJ)": -12.6, "r²SCAN-D4": -20.2}, {"member": "Mo(OH)2Cl3 + H2O → Mo(OH)3Cl2 + HCl", "ωB97M-V": 7.7, "PW6B95-D3(BJ)": 12.5, "PBE0-D3(BJ)": 5.5, "r²SCAN-D4": -4.4}, {"member": "Mo(OH)3Cl2 + H2O → Mo(OH)4Cl + HCl", "ωB97M-V": 15.5, "PW6B95-D3(BJ)": 19.4, "PBE0-D3(BJ)": 11.9, "r²SCAN-D4": 2.2}, {"member": "Mo(OH)Cl4 + H2O → Mo(OH)2Cl3 + HCl", "ωB97M-V": 2.7, "PW6B95-D3(BJ)": 9.7, "PBE0-D3(BJ)": 3.2, "r²SCAN-D4": -5.6}, {"member": "MoO(OH)2Cl2 + H2O → MoO(OH)3Cl + HCl", "ωB97M-V": 2.9, "PW6B95-D3(BJ)": 9.3, "PBE0-D3(BJ)": 2.3, "r²SCAN-D4": -6.5}, {"member": "MoO(OH)3Cl + H2O → MoO(OH)4 + HCl", "ωB97M-V": 4.4, "PW6B95-D3(BJ)": 7.4, "PBE0-D3(BJ)": 1.5, "r²SCAN-D4": -10.1}, {"member": "MoO(OH)Cl3 + H2O → MoO(OH)2Cl2 + HCl", "ωB97M-V": -2.6, "PW6B95-D3(BJ)": 3.2, "PBE0-D3(BJ)": -4.2, "r²SCAN-D4": -14.1}, {"member": "MoO2(OH)Cl + H2O → MoO2(OH)2 + HCl", "ωB97M-V": 40.7, "PW6B95-D3(BJ)": 46.1, "PBE0-D3(BJ)": 38.1, "r²SCAN-D4": 29.5}, {"member": "Nb(OH)2Cl3 + H2O → Nb(OH)3Cl2 + HCl", "ωB97M-V": 2.1, "PW6B95-D3(BJ)": 8.6, "PBE0-D3(BJ)": 3.2, "r²SCAN-D4": -5.8}, {"member": "Nb(OH)Cl4 + H2O → Nb(OH)2Cl3 + HCl", "ωB97M-V": 1.8, "PW6B95-D3(BJ)": 7.5, "PBE0-D3(BJ)": 2.5, "r²SCAN-D4": -6.6}, {"member": "Rh(OH)2Cl + H2O → Rh(OH)3 + HCl", "ωB97M-V": 48.5, "PW6B95-D3(BJ)": 54.1, "PBE0-D3(BJ)": 49.8, "r²SCAN-D4": 37.8}, {"member": "Ru(OH)2Cl2 + H2O → Ru(OH)3Cl + HCl", "note": "Its own record has doubts.", "ωB97M-V": -12.6, "PW6B95-D3(BJ)": -5.1, "PBE0-D3(BJ)": -13.9, "r²SCAN-D4": -23.0}, {"member": "Ru(OH)Cl3 + H2O → Ru(OH)2Cl2 + HCl", "ωB97M-V": -2.3, "PW6B95-D3(BJ)": 6.9, "PBE0-D3(BJ)": -2.3, "r²SCAN-D4": -9.8}, {"member": "SiCl(OH)3 + H2O → Si(OH)4 + HCl", "note": "Its own record has doubts.", "ωB97M-V": 45.9, "PW6B95-D3(BJ)": 46.7, "PBE0-D3(BJ)": 46.9, "r²SCAN-D4": 43.4}, {"member": "SiCl2(OH)2 + H2O → SiCl(OH)3 + HCl", "note": "Its own record has doubts.", "ωB97M-V": 45.2, "PW6B95-D3(BJ)": 47.0, "PBE0-D3(BJ)": 45.9, "r²SCAN-D4": 42.7}, {"member": "SiCl3OH + H2O → SiCl2(OH)2 + HCl", "note": "Its own record has doubts.", "ωB97M-V": 63.0, "PW6B95-D3(BJ)": 64.4, "PBE0-D3(BJ)": 60.7, "r²SCAN-D4": 56.7}, {"member": "SiCl4 + H2O → SiCl3OH + HCl", "ωB97M-V": 85.4, "PW6B95-D3(BJ)": 86.3, "PBE0-D3(BJ)": 80.7, "r²SCAN-D4": 76.2}, {"member": "SiH2ClOH + H2O → SiH2(OH)2 + HCl", "ωB97M-V": 61.8, "PW6B95-D3(BJ)": 62.7, "PBE0-D3(BJ)": 60.5, "r²SCAN-D4": 57.7}, {"member": "SiHCl(OH)2 + H2O → SiH(OH)3 + HCl", "ωB97M-V": 54.0, "PW6B95-D3(BJ)": 55.1, "PBE0-D3(BJ)": 54.2, "r²SCAN-D4": 51.3}, {"member": "SiHCl2OH + H2O → SiHCl(OH)2 + HCl", "note": "Its own record has doubts.", "ωB97M-V": 49.5, "PW6B95-D3(BJ)": 50.9, "PBE0-D3(BJ)": 47.2, "r²SCAN-D4": 43.4}, {"member": "Sn(OH)2Cl2 + H2O → Sn(OH)3Cl + HCl", "ωB97M-V": 35.7, "PW6B95-D3(BJ)": 39.5, "PBE0-D3(BJ)": 31.4, "r²SCAN-D4": 21.2}, {"member": "Sn(OH)3Cl + H2O → Sn(OH)4 + HCl", "ωB97M-V": 34.1, "PW6B95-D3(BJ)": 37.3, "PBE0-D3(BJ)": 29.1, "r²SCAN-D4": 19.3}, {"member": "Sn(OH)Cl3 + H2O → Sn(OH)2Cl2 + HCl", "ωB97M-V": 46.6, "PW6B95-D3(BJ)": 50.3, "PBE0-D3(BJ)": 41.7, "r²SCAN-D4": 30.9}, {"member": "Ta(CH3)3(OH)Cl + H2O → Ta(CH3)3(OH)2 + HCl", "ωB97M-V": 28.4, "PW6B95-D3(BJ)": 31.3, "PBE0-D3(BJ)": 26.8, "r²SCAN-D4": 17.5}, {"member": "Ta(OH)2Cl3 + H2O → Ta(OH)3Cl2 + HCl", "ωB97M-V": -2.2, "PW6B95-D3(BJ)": 2.3, "PBE0-D3(BJ)": -2.0, "r²SCAN-D4": -12.3}, {"member": "Ta(OH)3Cl2 + H2O → Ta(OH)4Cl + HCl", "ωB97M-V": 1.5, "PW6B95-D3(BJ)": 6.0, "PBE0-D3(BJ)": 2.3, "r²SCAN-D4": -7.0}, {"member": "Ta(OH)Cl4 + H2O → Ta(OH)2Cl3 + HCl", "ωB97M-V": -1.4, "PW6B95-D3(BJ)": 3.8, "PBE0-D3(BJ)": -0.4, "r²SCAN-D4": -9.3}, {"member": "Ti(OH)2Cl2 + H2O → Ti(OH)3Cl + HCl", "ωB97M-V": 25.2, "PW6B95-D3(BJ)": 28.8, "PBE0-D3(BJ)": 20.6, "r²SCAN-D4": 12.5}, {"member": "Ti(OH)3Cl + H2O → Ti(OH)4 + HCl", "ωB97M-V": 18.6, "PW6B95-D3(BJ)": 22.4, "PBE0-D3(BJ)": 13.5, "r²SCAN-D4": 5.8}, {"member": "Ti(OH)Cl3 + H2O → Ti(OH)2Cl2 + HCl", "ωB97M-V": 32.8, "PW6B95-D3(BJ)": 36.8, "PBE0-D3(BJ)": 28.8, "r²SCAN-D4": 21.4}, {"member": "TiCp(OH)2Cl + H2O → TiCp(OH)3 + HCl (Cp is cyclopentadienyl, C5H5)", "ωB97M-V": 21.5, "PW6B95-D3(BJ)": 24.9, "PBE0-D3(BJ)": 19.9, "r²SCAN-D4": 14.7}, {"member": "TiCp(OH)Cl2 + H2O → TiCp(OH)2Cl + HCl (Cp is cyclopentadienyl, C5H5)", "ωB97M-V": 26.8, "PW6B95-D3(BJ)": 30.5, "PBE0-D3(BJ)": 24.7, "r²SCAN-D4": 19.8}, {"member": "W(OH)2Cl3 + H2O → W(OH)3Cl2 + HCl", "note": "Its own record has doubts.", "ωB97M-V": 3.8, "PW6B95-D3(BJ)": 8.6, "PBE0-D3(BJ)": 2.8, "r²SCAN-D4": -6.3}, {"member": "W(OH)2Cl4 + H2O → W(OH)3Cl3 + HCl", "ωB97M-V": 60.8, "PW6B95-D3(BJ)": 67.1, "PBE0-D3(BJ)": 64.1, "r²SCAN-D4": 54.1}, {"member": "W(OH)3Cl2 + H2O → W(OH)4Cl + HCl", "note": "Its own record has doubts.", "ωB97M-V": 10.2, "PW6B95-D3(BJ)": 15.3, "PBE0-D3(BJ)": 9.6, "r²SCAN-D4": 0.6}, {"member": "W(OH)3Cl3 + H2O → W(OH)4Cl2 + HCl", "note": "Its own record has doubts.", "ωB97M-V": 48.6, "PW6B95-D3(BJ)": 54.4, "PBE0-D3(BJ)": 50.1, "r²SCAN-D4": 38.6}, {"member": "W(OH)Cl4 + H2O → W(OH)2Cl3 + HCl", "note": "Its own record has doubts.", "ωB97M-V": -3.4, "PW6B95-D3(BJ)": 3.1, "PBE0-D3(BJ)": -2.7, "r²SCAN-D4": -11.2}, {"member": "W(OH)Cl5 + H2O → W(OH)2Cl4 + HCl", "ωB97M-V": 59.4, "PW6B95-D3(BJ)": 66.5, "PBE0-D3(BJ)": 62.9, "r²SCAN-D4": 54.2}, {"member": "WO(OH)2Cl2 + H2O → WO(OH)3Cl + HCl", "ωB97M-V": -1.0, "PW6B95-D3(BJ)": 4.9, "PBE0-D3(BJ)": -1.4, "r²SCAN-D4": -10.2}, {"member": "WO(OH)3Cl + H2O → WO(OH)4 + HCl", "ωB97M-V": 1.6, "PW6B95-D3(BJ)": 4.4, "PBE0-D3(BJ)": -0.9, "r²SCAN-D4": -12.0}, {"member": "WO(OH)Cl3 + H2O → WO(OH)2Cl2 + HCl", "ωB97M-V": -4.7, "PW6B95-D3(BJ)": 1.2, "PBE0-D3(BJ)": -5.2, "r²SCAN-D4": -14.9}, {"member": "WO2(OH)Cl + H2O → WO2(OH)2 + HCl", "ωB97M-V": 35.9, "PW6B95-D3(BJ)": 40.3, "PBE0-D3(BJ)": 32.8, "r²SCAN-D4": 24.3}, {"member": "Zr(OH)2Cl2 + H2O → Zr(OH)3Cl + HCl", "ωB97M-V": 17.8, "PW6B95-D3(BJ)": 23.1, "PBE0-D3(BJ)": 17.9, "r²SCAN-D4": 10.2}, {"member": "Zr(OH)3Cl + H2O → Zr(OH)4 + HCl", "ωB97M-V": 19.8, "PW6B95-D3(BJ)": 23.8, "PBE0-D3(BJ)": 17.3, "r²SCAN-D4": 8.8}], "agreement": {"margin": 4.0, "all methods": {"on_each_member's_sign": {"agree": 34, "disagree": 11, "too_close_to_tell": 7}, "on_each_pair's_order": {"agree": 1123, "disagree": 5, "too_close_to_tell": 198}}, "PW6B95-D3(BJ) against ωB97M-V": {"on_each_member's_sign": {"agree": 38, "disagree": 0, "too_close_to_tell": 14}, "on_each_pair's_order": {"agree": 1153, "disagree": 0, "too_close_to_tell": 173}, "mean_difference": 4.32, "mean_absolute_difference_as_percent_of_the_mean_size": 16.1, "mean_absolute_difference_in_changes_between_members_as_percent_of_their_mean_size": 8.1}, "PBE0-D3(BJ) against ωB97M-V": {"on_each_member's_sign": {"agree": 38, "disagree": 0, "too_close_to_tell": 14}, "on_each_pair's_order": {"agree": 1151, "disagree": 0, "too_close_to_tell": 175}, "mean_difference": -1.43, "mean_absolute_difference_as_percent_of_the_mean_size": 7.8, "mean_absolute_difference_in_changes_between_members_as_percent_of_their_mean_size": 9.4}, "r²SCAN-D4 against ωB97M-V": {"on_each_member's_sign": {"agree": 35, "disagree": 2, "too_close_to_tell": 15}, "on_each_pair's_order": {"agree": 1140, "disagree": 0, "too_close_to_tell": 186}, "mean_difference": -9.43, "mean_absolute_difference_as_percent_of_the_mean_size": 35.3, "mean_absolute_difference_in_changes_between_members_as_percent_of_their_mean_size": 12.7}}}]}